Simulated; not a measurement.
{"formula": "Sr5In2N4", "space_group": "Cmce", "property": "plasma frequency and Fermi velocity", "method": {"name": "r²SCAN", "program": "The DFT code and BoltzTraP2 26.3.1", "known_error": "In our tests on 28 metals, its plasma frequencies missed the measured ones by 13% in the median and were mostly too high, most of all in the magnets Fe and FeSn, at 1.7 and 2.6 times the measured."}, "notes": ["BoltzTraP2 interpolated the bands from 1872 irreducible k-points. The sums over the Fermi surface are at 300 K, without spin–orbit coupling. The plasma frequency is Drude's, unscreened. All electrons are taken to have one mean free path λ, which isn't calculated. Correlations that make electrons heavier are left out.", "These are the figures of the magnetic order that is given, and can change much with that order."], "caution": "Some of these results are doubtful; see the notes after them.", "structure": {"cell": {"a": 5.235, "b": 12.098, "c": 15.496}, "sites": [["Sr", "4a", 0, 0, 0], ["Sr", "8f", 0, 0.1193, 0.3259], ["Sr", "8f", 0, 0.2299, 0.5789], ["In", "8f", 0, 0.0942, 0.8059], ["N", "8f", 0, 0.083, 0.1561], ["N", "8f", 0, 0.1946, 0.9226]], "relaxed_in": "r²SCAN", "starting_structure": "a guess, made by putting other elements into another crystal's structure, and relaxing or resizing it with learned potentials"}, "values": {"plasma_frequency_eV": 2.04, "rms_fermi_velocity_1e5_m_per_s": 4.68, "resistivity_times_mean_free_path_1e-16_ohm_m2": 59.6, "lowest_plasma_frequency_eV": 0.22, "highest_plasma_frequency_eV": 3.46, "resistivity_times_mean_free_path_along_best_axis_1e-16_ohm_m2": 20.6, "resistivity_times_mean_free_path_along_worst_axis_1e-16_ohm_m2": null}, "ground_state": {"method": "r²SCAN", "program": "dft", "energy_above_hull_meV_per_atom": 0, "magnetic_order": "antiferromagnetic", "kind_of_order_is_decided_in_this_method": false}, "notes_on_the_results": {"notes": ["The plasma frequency is 3.46 eV along a, 0.64 along c and 0.22 along b, with a root mean square of 2.04. On their own k-mesh, these sums have 0.16 states per eV and atom at the Fermi level.", "The resistivity times λ is 20.6 × 10⁻¹⁶ Ω m² along a, 655 along c and 4600 along b, with a harmonic mean of 59.6. A product of over 999 isn't given as a value, since it is only rough, and the k-mesh's noise can make it far too low.", "Its free electrons move almost only along one direction. Such a metal often opens a gap by a Peierls distortion, which needs a larger cell or less symmetry than the relaxation allows.", "The remaining notes are on the crystal's structure and ground state.", "The magnetic order is undecided, since the lowest states are too close to rank with confidence. Each spin is spread over several atoms or lies between them. The spin density's absolute value adds up to 0.58 μB per formula unit, and the moments within atomic spheres, without their signs, to 0.10. The state that counts as parallel spins has a net moment of 0.59 μB per formula unit. DFT often gives a metal weak moments that the real one lacks, so this one's may not be real.", "Another opposed order of its spins, which wasn't relaxed, may lie as low, and would have somewhat different moments and bands."]}, "run_times": {"this_property": ["r²SCAN single point with band energies, 16 runs (44 atoms, 96 k-points, spin-polarised): from 3.6 min (bands at 24 k-points) to 23 min (bands at 374 k-points) on 16 vCPUs (Intel Xeon), summing to 2.6 h.", "BoltzTraP2, band interpolation and Boltzmann transport, 6 runs (44 atoms): from 3 s (14 bands, 50 irreducible k-points) to 27 s (16 bands, 1,872 irreducible k-points) on 4 vCPUs, summing to 55 s.", "Together these used 41 vCPU-hours."]}}